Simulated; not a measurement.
{"material": "Fm-3m MgS(100) on R-3m Ba₂NF(10-14)", "family": "junctions of semiconductors and insulators", "design": {"substrate": "Ba2NF", "film": "MgS", "fit": 1}, "method": "One abrupt interface between two stoichiometric slabs in vacuum, at 0 K, with the film strained to the substrate. Indices are on the axes of each space group's standard setting. Each crystal was relaxed beforehand in r²SCAN+rVV10 in VASP. The learned potential PET-MAD ranked its faces and endings, and with D3 chose the arrangement, and but for magnetic metals and some other magnets set the film's thinning and inner displacements and each slab's far face, which DFT holds as they are. r²SCAN+rVV10 in our DFT code (PAW, 480 eV, dipole correction) relaxed up to 6 Å on each side of the interface, and the same atoms of each slab alone, for up to three pairs of endings. The values are those of the pair with the highest work of separation less the cost of its two cuts, which is the potential's less what the bare slabs gain in DFT. Band edges are those of the unstrained bulk crystals in HSE06, plus any spin–orbit shift from r²SCAN in VASP, lined up by the atoms' potentials in each slab's middle, and followed to the interface along any field there.", "check_against_measurements": {"summary": "The valence offsets were compared with published measurements on 103 pairs, whatever face was measured, and the conduction offsets on 40, many of them derived from measured gaps. They were 0.91 and 0.93 eV off (root mean square). Half of the valence offsets were within 0.38 eV, but 19 missed by over 1 eV, and the worst by 3.9 eV. Sorted afterwards, those with a face that is said to be made neutral by a partly filled plane, or with a warning of a field, did no better than predicting no change, and those with a gap of over 6 eV were about 1.2 eV off. The work and the dipole are unchecked. About a fifth of the library was added after this comparison: most of its magnets, ordered alloys and semimetals, every crystal of over 24 atoms, and those with Pr, Nd or a noble gas.", "properties": {"valence offset": {"bar": "missed, with a mean error in a change of 0.92 eV, against a bar of 0.35 and 1.76 for predicting no change", "least_change_taken_as_resolved": "0.95 eV"}, "conduction offset": {"bar": "missed, with a mean error in a change of 0.70 eV, against a bar of 0.35 and 1.42 for predicting no change", "least_change_taken_as_resolved": "0.95 eV"}}}, "known_limit": "Our DFT code often warns that a k-mesh, which is shifted off Γ, lacks the crystal's symmetry. For 107 bulk crystals with that warning, the HSE06 gaps were within 0.1 eV of VASP's. Its effect on the slabs is untested.", "warnings": ["Nothing tests how far the two crystals would react in time, or whether this interface could be grown. Other faces, endings or oxygen contents can give very different values."], "substrate": {"formula": "Ba2NF", "space_group": "R-3m", "lattice_lengths_A": [3.977, 3.977, 19.709], "face": "(10-14)", "cells_in_the_ending": 1, "outer_planes_before_relaxing": "Ba₂NF, Ba₂NF at 2.9 Å", "on_the_relaxed_bare_face": "each element's outermost atom lies at a depth of 0.0 Å for Ba, 0.2 Å for F and 0.4 Å for N", "hse06_gap_eV": 1.84, "r2scan_rvv10_gap_without_spin_orbit_coupling_eV": 1.1, "spin_orbit_coupling_included": true, "bare_ionisation_energy_eV": 2.82, "bare_electron_affinity_eV": 0.98}, "film": {"formula": "MgS", "space_group": "Fm-3m", "lattice_lengths_A": [5.18, 5.18, 5.18], "face": "(100)", "cells_in_the_ending": 1, "outer_planes_before_relaxing": "MgS, MgS at 2.6 Å", "on_the_relaxed_bare_face": "each element's outermost atom lies at a depth of 0.0 Å for S and 0.2 Å for Mg", "note": "The lattice lengths are the unstrained crystal's, and the bare levels the strained film's.", "hse06_gap_eV": 3.83, "r2scan_rvv10_gap_without_spin_orbit_coupling_eV": 3.46, "spin_orbit_coupling_included": false, "bare_ionisation_energy_eV": 6.0, "bare_electron_affinity_eV": 2.17}, "fit": "5 cells of MgS(100) on 2 of Ba₂NF(10-14), with [031] along [1-210], in 63.7 Å² and 134 atoms; the film is strained by −2.1% and −2.9% in the plane and +1.8% along its normal", "values": {"valence_offset_eV": -1.69, "conduction_offset_eV": 0.31, "work_of_separation_J_per_m2": 0.71, "shortest_distance_across_A": 2.04, "interface_dipole_eV": 1.5, "alignment": "straddling (type I), with the lower conduction edge in Ba₂NF and the higher valence edge in Ba₂NF"}, "standard_errors": {}, "definitions": {"valence_offset_eV": "The film's valence edge less the substrate's.", "conduction_offset_eV": "The film's conduction edge less the substrate's.", "work_of_separation_J_per_m2": "The energy to part the interface into two relaxed slabs, with the film still strained.", "shortest_distance_across_A": "The shortest distance between an atom of the substrate and one of the film.", "interface_dipole_eV": "How far joining raises the film's levels against the substrate's, from where a common vacuum level puts them."}, "search": ["the learned potential PET-MAD, with D3's dispersion, relaxed 32 placings, and has a work of separation of 0.83 J/m² for this one", "Ba₂NF ends, before relaxing and in one cell of its face, in Ba₂NF, Ba₂NF at 2.9 Å", "MgS ends, before relaxing and in one cell of its face, in MgS, MgS at 2.6 Å"], "other_endings": [], "bonding": "shortest distance across 2.04 Å (Mg–N, the film's atom first); contacts within 1.17 times their covalent radii and 0.7 Å of both atoms' shortest: Mg–N 1.6 per nm² at 2.04 Å, S–Ba 6.3 per nm² at 3.30–3.53 Å, Mg–Ba 6.3 per nm² at 3.68–3.93 Å", "structure": {"cell_A": [[7.954, 0.0, 0.0], [0.0, 8.015, 0.0], [0.0, 0.0, 53.76]], "symbols": "Ba N F Ba Ba N F Ba Ba N F Ba Ba N F Ba Ba N F Ba Ba N F Ba Ba N F Ba Ba N F Ba Ba N F Ba Ba N F Ba Ba N F Ba Ba N F Ba Ba N F Ba Ba N F Ba Ba N F Ba Ba N F Ba Mg S Mg S Mg S Mg S Mg S Mg S Mg S Mg S Mg S Mg S Mg S Mg S Mg S Mg S Mg S Mg S Mg S Mg S Mg S Mg S Mg S Mg S Mg S Mg S Mg S Mg S Mg S Mg S Mg S Mg S Mg S Mg S Mg S Mg S Mg S", "substrate_atoms": 64, "positions_from_the_learned_potential_A": [[0.0, 0.51, 7.28], [1.99, 2.2, 7.63], [2.0, 6.34, 7.47], [3.97, 4.15, 7.51], [1.98, 2.36, 10.18], [3.98, 4.27, 10.2], [3.98, 0.23, 10.08], [1.99, 6.12, 10.3], [0.0, 4.28, 13.0], [1.99, 6.17, 13.08], [1.99, 2.16, 13.08], [3.98, 0.04, 13.16], [1.99, 6.25, 15.82], [3.98, 0.12, 15.9], [3.98, 4.13, 15.9], [1.99, 2.01, 15.98], [0.0, 0.21, 18.64], [1.99, 2.1, 18.72], [1.99, 6.1, 18.72], [3.98, 3.98, 18.8], [1.99, 2.18, 21.47], [3.98, 4.07, 21.55], [3.98, 0.06, 21.55], [1.99, 5.96, 21.63], [0.01, 4.11, 24.29], [1.98, 5.98, 24.3], [1.96, 2.01, 24.49], [3.99, 7.88, 24.45], [2.21, 6.15, 27.34], [7.95, 7.82, 27.53], [7.67, 3.69, 26.94], [1.89, 1.86, 27.32], [3.98, 0.51, 7.28], [5.97, 2.2, 7.63], [5.98, 6.34, 7.47], [7.95, 4.15, 7.51], [5.96, 2.36, 10.18], [7.95, 4.27, 10.2], [0.01, 0.23, 10.08], [5.96, 6.12, 10.3], [3.98, 4.28, 13.0], [5.97, 6.17, 13.08], [5.97, 2.16, 13.08], [7.95, 0.04, 13.16], [5.97, 6.25, 15.82], [7.95, 0.12, 15.9], [7.95, 4.13, 15.9], [5.97, 2.01, 15.98], [3.98, 0.21, 18.64], [5.97, 2.1, 18.72], [5.97, 6.1, 18.72], [7.95, 3.98, 18.8], [5.97, 2.18, 21.47], [7.95, 4.07, 21.55], [7.95, 0.06, 21.55], [5.97, 5.96, 21.63], [3.97, 4.14, 24.3], [6.04, 6.01, 24.46], [6.0, 1.92, 24.45], [0.03, 7.81, 24.66], [6.03, 5.88, 27.21], [3.77, 0.09, 26.94], [3.97, 3.83, 26.93], [5.72, 1.66, 27.45], [6.42, 2.94, 46.28], [7.21, 5.34, 46.48], [7.21, 5.35, 43.83], [1.64, 4.54, 43.74], [0.05, 7.75, 41.14], [7.21, 5.35, 41.14], [7.21, 5.35, 38.5], [4.83, 6.15, 38.5], [0.05, 7.75, 35.87], [7.21, 5.35, 35.87], [7.23, 5.41, 33.23], [0.05, 7.76, 33.27], [0.01, 7.77, 29.59], [7.19, 5.34, 30.4], [0.05, 7.75, 46.28], [0.85, 2.14, 46.48], [0.85, 2.14, 43.83], [3.24, 1.34, 43.74], [1.65, 4.55, 41.14], [0.85, 2.14, 41.14], [0.85, 2.14, 38.5], [6.42, 2.95, 38.5], [1.65, 4.55, 35.87], [0.85, 2.14, 35.87], [0.84, 2.08, 33.23], [1.64, 4.51, 33.24], [1.62, 4.54, 30.79], [0.86, 2.16, 30.42], [3.23, 1.34, 46.28], [4.03, 3.74, 46.48], [4.03, 3.74, 43.83], [6.42, 2.94, 43.74], [4.83, 6.15, 41.14], [4.03, 3.75, 41.14], [4.03, 3.75, 38.5], [1.65, 4.55, 38.5], [4.83, 6.15, 35.87], [4.03, 3.75, 35.87], [4.03, 3.74, 33.28], [4.8, 6.14, 33.24], [4.81, 6.16, 30.79], [4.03, 3.73, 30.31], [4.82, 6.15, 46.28], [5.62, 0.54, 46.48], [5.62, 0.54, 43.83], [0.05, 7.75, 43.74], [6.42, 2.95, 41.14], [5.62, 0.54, 41.14], [5.62, 0.54, 38.5], [3.24, 1.34, 38.5], [6.42, 2.95, 35.87], [5.62, 0.54, 35.87], [5.68, 0.53, 33.22], [6.42, 2.97, 33.24], [6.44, 2.98, 30.81], [5.63, 0.56, 30.49], [1.64, 4.54, 46.28], [2.44, 6.95, 46.48], [2.44, 6.95, 43.83], [4.83, 6.15, 43.74], [3.24, 1.34, 41.14], [2.44, 6.95, 41.14], [2.44, 6.95, 38.5], [0.05, 7.75, 38.5], [3.24, 1.34, 35.87], [2.44, 6.95, 35.87], [2.38, 6.96, 33.22], [3.26, 1.34, 33.23], [3.24, 1.3, 30.76], [2.43, 6.92, 30.5]], "relaxed_positions_A": [[0.0, 0.51, 7.28], [1.99, 2.2, 7.63], [2.0, 6.34, 7.47], [3.97, 4.15, 7.51], [1.98, 2.36, 10.18], [3.98, 4.27, 10.2], [3.98, 0.23, 10.08], [1.99, 6.12, 10.3], [0.0, 4.28, 13.0], [1.99, 6.17, 13.08], [1.99, 2.16, 13.08], [3.98, 0.04, 13.16], [1.99, 6.25, 15.82], [3.98, 0.12, 15.9], [3.98, 4.13, 15.9], [1.99, 2.01, 15.98], [0.0, 0.21, 18.64], [1.99, 2.1, 18.72], [1.99, 6.1, 18.72], [3.98, 3.98, 18.8], [1.99, 2.18, 21.47], [3.98, 4.07, 21.55], [3.98, 0.06, 21.55], [1.99, 5.96, 21.63], [0.01, 4.12, 24.3], [1.98, 6.01, 24.38], [1.94, 2.04, 24.49], [3.98, 7.92, 24.41], [2.2, 6.18, 27.25], [7.94, 7.87, 27.49], [7.64, 3.74, 26.94], [1.86, 1.94, 27.27], [3.98, 0.51, 7.28], [5.97, 2.2, 7.63], [5.98, 6.34, 7.47], [7.95, 4.15, 7.51], [5.96, 2.36, 10.18], [7.95, 4.27, 10.2], [0.01, 0.23, 10.08], [5.96, 6.12, 10.3], [3.98, 4.28, 13.0], [5.97, 6.17, 13.08], [5.97, 2.16, 13.08], [7.95, 0.04, 13.16], [5.97, 6.25, 15.82], [7.95, 0.12, 15.9], [7.95, 4.13, 15.9], [5.97, 2.01, 15.98], [3.98, 0.21, 18.64], [5.97, 2.1, 18.72], [5.97, 6.1, 18.72], [7.95, 3.98, 18.8], [5.97, 2.18, 21.47], [7.95, 4.07, 21.55], [7.95, 0.06, 21.55], [5.97, 5.96, 21.63], [3.97, 4.14, 24.29], [6.02, 6.05, 24.5], [5.98, 1.96, 24.52], [0.02, 7.85, 24.6], [6.01, 5.92, 27.15], [3.75, 0.18, 26.93], [3.96, 3.87, 26.95], [5.73, 1.71, 27.42], [6.44, 2.93, 46.28], [7.23, 5.33, 46.47], [7.23, 5.34, 43.83], [1.67, 4.53, 43.74], [0.08, 7.74, 41.14], [7.24, 5.34, 41.14], [7.24, 5.34, 38.5], [4.85, 6.14, 38.5], [0.08, 7.74, 35.87], [7.24, 5.34, 35.87], [7.25, 5.41, 33.16], [0.08, 7.75, 33.29], [0.03, 7.79, 29.52], [7.22, 5.34, 30.42], [0.08, 7.74, 46.28], [0.87, 2.13, 46.47], [0.87, 2.13, 43.83], [3.26, 1.33, 43.74], [1.67, 4.54, 41.14], [0.87, 2.13, 41.14], [0.87, 2.13, 38.5], [6.44, 2.93, 38.5], [1.67, 4.54, 35.87], [0.87, 2.13, 35.87], [0.87, 2.07, 33.17], [1.66, 4.5, 33.24], [1.65, 4.54, 30.77], [0.9, 2.16, 30.44], [3.26, 1.33, 46.28], [4.05, 3.73, 46.47], [4.05, 3.73, 43.83], [6.44, 2.93, 43.74], [4.85, 6.14, 41.14], [4.05, 3.73, 41.14], [4.05, 3.73, 38.5], [1.67, 4.54, 38.5], [4.85, 6.14, 35.87], [4.05, 3.73, 35.87], [4.05, 3.73, 33.21], [4.83, 6.14, 33.24], [4.84, 6.16, 30.77], [4.06, 3.72, 30.39], [4.85, 6.14, 46.28], [5.64, 0.52, 46.47], [5.64, 0.53, 43.83], [0.08, 7.74, 43.74], [6.44, 2.93, 41.14], [5.64, 0.53, 41.14], [5.64, 0.53, 38.5], [3.26, 1.33, 38.5], [6.44, 2.93, 35.87], [5.64, 0.53, 35.87], [5.7, 0.52, 33.18], [6.45, 2.97, 33.25], [6.47, 2.97, 30.79], [5.67, 0.55, 30.51], [1.67, 4.53, 46.28], [2.46, 6.94, 46.47], [2.46, 6.94, 43.83], [4.85, 6.14, 43.74], [3.26, 1.33, 41.14], [2.46, 6.94, 41.14], [2.46, 6.94, 38.5], [0.08, 7.74, 38.5], [3.26, 1.33, 35.87], [2.46, 6.94, 35.87], [2.41, 6.95, 33.17], [3.29, 1.33, 33.22], [3.28, 1.27, 30.72], [2.45, 6.91, 30.5]], "largest_force_eV_per_A": 0.065}, "run_times": ["structure search with the learned potential PET-MAD and D3 (134 atoms): 139 s on 16 vCPUs (AMD EPYC).", "r²SCAN+rVV10 potentials and edges of a bulk crystal in our DFT code, 2 runs (2 to 4 atoms): 3 to 5 s each on 16 vCPUs (AMD EPYC).", "HSE06 band edges of a bulk crystal in our DFT code, 2 runs (2 to 4 atoms): 4 to 5 s each on 16 vCPUs (AMD EPYC).", "r²SCAN+rVV10 relaxation of a slab in our DFT code, 3 runs (64 to 134 atoms): 50 to 500 s each on 16 vCPUs (Intel Xeon).", "r²SCAN+rVV10 single point of a slab in our DFT code, 3 runs (64 to 134 atoms): 48 to 459 s each on 16 vCPUs (Intel Xeon)."]}